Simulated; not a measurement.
{"formula": "Y2Ni2Ir5", "space_group": "R-3m", "property": "Bader charges", "method": {"name": "r²SCAN, with Bader's analysis of the density", "program": "our DFT code", "known_error": "In our tests on over 100 crystals, our DFT code's and VASP's mean charges of an element differed by 0.01 e in the median, and by about 0.3 e at most, in perchlorates, where our DFT code's match a calculation with all the electrons."}, "notes": ["Sites are numbered by element in the order of the structure's list, and are given only where an element's atoms differ by 0.05 e or more.", "A Bader charge is not an oxidation state: in a salt it's usually smaller, and in an alloy it also counts how the atoms share the space.", "Our own script averages the atoms' charges, and gives any maximum of the density on a bond between two like atoms of a non-metal or metalloid to those atoms.", "Electrons between the atoms, as in an electride, count as an atom's unless the density has a maximum there.", "The values leave out spin–orbit coupling."], "structure": {"cell": {"a": 5.237, "c": 37.224}, "sites": [["Y", "6c", 0, 0, 0.3523], ["Y", "6c", 0, 0, 0.4498], ["Ni", "6c", 0, 0, 0.1125], ["Ni", "6c", 0, 0, 0.2205], ["Ir", "3a", 0, 0, 0], ["Ir", "9d", 0.5, 0, 0.5], ["Ir", "18h", 0.1655, 0.8345, 0.7257]], "relaxed_in": "r²SCAN", "starting_structure": "a guess, made by putting other elements into another crystal's structure, and relaxing or resizing it with learned potentials"}, "values": {"mean_charges_e": {"Y": 1.82, "Ni": 0.03, "Ir": -0.74}, "charges_of_unlike_sites_e": {"Y1": 1.76, "Y2": 1.87, "Ir1": -0.82, "Ir2": -0.7, "Ir3": -0.74}, "mean_basin_volumes_Å3": {"Y": 14.1, "Ni": 11.6, "Ir": 19.2}}, "ground_state": {"method": "r²SCAN", "program": "our DFT code", "energy_above_hull_meV_per_atom": 0, "magnetic_order": "none"}, "run_times": {"this_property": ["Our DFT code, r²SCAN single point with Bader charges (18 atoms, 392 k-points): 39 s on 16 vCPUs (Intel Xeon)."]}}